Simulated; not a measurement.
{"series": "Competing phases: a (hkl) superlattice of perovskite SrTiO₃ and CaTiO₃, with 1 and 3 planes of cations in turn, stress-free", "what_changes": "the layers' plane", "about": "These values are gathered from the members' own records, and the series may have further members that aren't given here. A pair of members is compared in the methods that have both. The methods disagree on it if two put it in opposite orders, each by more than any stated margin, and it's otherwise too close to tell if one is within that margin. Signs are counted likewise. A percentage is null where the mean size is within the margin. Agreement between methods doesn't show that they're right.", "quantities": [{"quantity": "its energy over the compounds into which it could split, in meV per formula unit", "methods_and_checks": ["DFT in VASP at 0 K, in small ordered cells, from structures that the learned potential PET-MAD proposed. Each functional has its own relaxations, but for HSE06, which is on the r²SCAN+rVV10 structures. For such cells it has no check against measurements."], "members": [{"member": "(001)", "r²SCAN+rVV10": 40.8, "PBEsol": 35.9, "LDA": 40.5, "HSE06": 37.2}, {"member": "(110)", "r²SCAN+rVV10": 48.9, "PBEsol": 42.1, "LDA": 54.8, "HSE06": 38.2}, {"member": "(111)", "r²SCAN+rVV10": 51.7, "PBEsol": 45.0, "LDA": 48.9, "HSE06": 51.9}], "agreement": {"margin": 1.5, "all methods": {"on_each_member's_sign": {"agree": 3, "disagree": 0}, "on_each_pair's_order": {"agree": 1, "disagree": 1, "too_close_to_tell": 1}}, "PBEsol against r²SCAN+rVV10": {"on_each_member's_sign": {"agree": 3, "disagree": 0}, "on_each_pair's_order": {"agree": 3, "disagree": 0}, "mean_difference": -6.13, "mean_absolute_difference_as_percent_of_the_mean_size": 13.0, "mean_absolute_difference_in_changes_between_members_as_percent_of_their_mean_size": 17.4}, "LDA against r²SCAN+rVV10": {"on_each_member's_sign": {"agree": 3, "disagree": 0}, "on_each_pair's_order": {"agree": 2, "disagree": 1}, "mean_difference": 0.933, "mean_absolute_difference_as_percent_of_the_mean_size": 6.4, "mean_absolute_difference_in_changes_between_members_as_percent_of_their_mean_size": 79.8}, "HSE06 against r²SCAN+rVV10": {"on_each_member's_sign": {"agree": 3, "disagree": 0}, "on_each_pair's_order": {"agree": 2, "disagree": 0, "too_close_to_tell": 1}, "mean_difference": -4.7, "mean_absolute_difference_as_percent_of_the_mean_size": 10.3, "mean_absolute_difference_in_changes_between_members_as_percent_of_their_mean_size": 100.0}}}]}